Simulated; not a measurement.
{"formula": "Y5Fe2S2", "space_group": "Cmcm", "property": "altermagnetism and spin splitting", "method": {"name": "r²SCAN", "program": "dft", "known_error": "Its classing of a given order agreed with a second analysis for all 137 antiferromagnets in our tests, so it is as sure as the calculated order and structure."}, "notes": ["These values belong to the calculated collinear order, which may well not be the real one, and another order would have others.", "The remaining notes are on the crystal's structure and ground state.", "r²SCAN can give a metal moments that are too large, or that the real one lacks, and can choose the wrong order."], "caution": "The crystal's structure or ground state is in some doubt; see the notes after the results.", "values": {"is_altermagnet": false, "largest_spin_moment_within_a_sphere_μB": 2.38}, "structure": {"cell": {"a": 3.753, "b": 14.607, "c": 14.499}, "sites": [["Y", "4c", 0, 0.1015, 0.25], ["Y", "8f", 0, 0.2559, 0.6093], ["Y", "8f", 0, 0.4553, 0.1083], ["Fe", "4c", 0, 0.3102, 0.25], ["Fe", "4c", 0, 0.9022, 0.25], ["S", "8f", 0, 0.1141, 0.0377]], "relaxed_in": "r²SCAN", "starting_structure": "a guess, made by putting other elements into another crystal's structure, and relaxing or resizing it with learned potentials"}, "ground_state": {"method": "r²SCAN", "program": "dft", "energy_above_hull_meV_per_atom": 154, "magnetic_order": "antiferromagnetic"}, "notes_on_the_results": {"notes": ["In the calculated order, spins are parallel out to 5.79 Å, and opposed in all of the Fe1–Fe2 pairs at 5.96 Å and in all at 7.04 Å. An element's sites are numbered as they come in the structure. The real crystal's pattern can be another.", "It isn't an altermagnet, since a translation takes one spin's atoms to the other's, which makes the two spins' bands the same at every k-point. None of the orders that were searched is one.", "The remaining notes are on the crystal's structure and ground state.", "In its magnetic order, a distortion shifts atoms by up to 0.02 Å, which is averaged out in the structure that is given."]}}